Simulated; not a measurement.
{"series": "Ordered monolayers: R = dodecyl; bare Cu(111); 5.21 molecules per nm²", "what_changes": "the head", "about": "These values are gathered from the members' own records, and the series may have further members that aren't given here. A pair of members is compared in the methods that have both. The methods disagree on it if two put it in opposite orders, each by more than any stated margin, and it's otherwise too close to tell if one is within that margin. Signs are counted likewise. A percentage is null where the mean size is within the margin. Agreement between methods doesn't show that they're right.", "quantities": [{"quantity": "the energy of the equation, per molecule, in eV", "methods_and_checks": ["Plane-wave PAW DFT in VASP 6.6.1, at 0 K with no vibrations. rev-vdW-DF2 relaxed the structures, and r²SCAN+rVV10, optB88-vdW and BEEF-vdW are single points on those. These calculations missed our marks against measured monolayers, as their changes of work function are off by 69 to 87%, mostly too negative, and their energies are unchecked. A second, harder search of 55 random layers found a packing over 0.1 eV lower for 3 of them, by up to 0.3 eV (16%). It moved their changes of work function, which depend strongly on the packing, by about 0.14 eV (12%) on average, and by up to 1.6 eV."], "members": [{"member": "R–COOH → RCOO* + ½ H₂", "rev-vdW-DF2": -1.55, "r²SCAN+rVV10": -1.78, "optB88-vdW": -2.08, "BEEF-vdW": -1.1}, {"member": "R–C≡CH → RCC* + ½ H₂", "rev-vdW-DF2": -1.6, "r²SCAN+rVV10": -1.93, "optB88-vdW": -1.97, "BEEF-vdW": -0.86}, {"member": "R–OH → RO* + ½ H₂", "rev-vdW-DF2": -1.06, "r²SCAN+rVV10": -1.27, "optB88-vdW": -1.53, "BEEF-vdW": -0.56}, {"member": "R–PO(OH)₂ → RPO₃* + H₂", "note": "This layer is overcrowded: in rev-vdW-DF2 that of 4.55 per nm², at -1.55 eV a molecule, is lower even per area. The molecules have pulled 1 Cu a cell out of the face, so they may go on to etch it.", "rev-vdW-DF2": -1.35, "r²SCAN+rVV10": -1.73, "optB88-vdW": -1.99, "BEEF-vdW": -0.61}, {"member": "R–PO(OH)₂ → RPO₃H* + ½ H₂", "rev-vdW-DF2": -2.23, "r²SCAN+rVV10": -2.57, "optB88-vdW": -2.79, "BEEF-vdW": -1.38}, {"member": "R–SH → RS* + ½ H₂", "rev-vdW-DF2": -2.05, "r²SCAN+rVV10": -2.32, "optB88-vdW": -2.44, "BEEF-vdW": -1.28}, {"member": "R–SO₃H → RSO₃* + ½ H₂", "rev-vdW-DF2": -1.84, "r²SCAN+rVV10": -2.19, "optB88-vdW": -2.41, "BEEF-vdW": -1.13}], "agreement": {"margin": 0.1, "all methods": {"on_each_member's_sign": {"agree": 7, "disagree": 0}, "on_each_pair's_order": {"agree": 14, "disagree": 1, "too_close_to_tell": 6}}, "r²SCAN+rVV10 against rev-vdW-DF2": {"on_each_member's_sign": {"agree": 7, "disagree": 0}, "on_each_pair's_order": {"agree": 19, "disagree": 0, "too_close_to_tell": 2}, "mean_difference": -0.301, "mean_absolute_difference_as_percent_of_the_mean_size": 18.1, "mean_absolute_difference_in_changes_between_members_as_percent_of_their_mean_size": 15.8}, "optB88-vdW against rev-vdW-DF2": {"on_each_member's_sign": {"agree": 7, "disagree": 0}, "on_each_pair's_order": {"agree": 17, "disagree": 0, "too_close_to_tell": 4}, "mean_difference": -0.504, "mean_absolute_difference_as_percent_of_the_mean_size": 30.2, "mean_absolute_difference_in_changes_between_members_as_percent_of_their_mean_size": 24.2}, "BEEF-vdW against rev-vdW-DF2": {"on_each_member's_sign": {"agree": 7, "disagree": 0}, "on_each_pair's_order": {"agree": 17, "disagree": 0, "too_close_to_tell": 4}, "mean_difference": 0.68, "mean_absolute_difference_as_percent_of_the_mean_size": 40.8, "mean_absolute_difference_in_changes_between_members_as_percent_of_their_mean_size": 34.0}}}, {"quantity": "the change of work function, in eV"}]}